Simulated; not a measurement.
{"material": "P6₃mc CdSe(11-20) on P-31m CaSb₂O₆(10-12)", "family": "junctions of semiconductors and insulators", "design": {"substrate": "CaSb2O6", "film": "CdSe", "fit": 1}, "method": "One abrupt interface between two stoichiometric slabs in vacuum, at 0 K, with the film strained to the substrate. Indices are on the axes of each space group's standard setting. Each crystal was relaxed beforehand in r²SCAN+rVV10 in VASP. The learned potential PET-MAD ranked its faces and endings, and with D3 chose the arrangement, and but for magnetic metals and some other magnets set the film's thinning and inner displacements and each slab's far face, which DFT holds as they are. r²SCAN+rVV10 in our DFT code (PAW, 480 eV, dipole correction) relaxed up to 6 Å on each side of the interface, and the same atoms of each slab alone, for up to three pairs of endings. The values are those of the pair with the highest work of separation less the cost of its two cuts, which is the potential's less what the bare slabs gain in DFT. Band edges are those of the unstrained bulk crystals in HSE06, plus any spin–orbit shift from r²SCAN in VASP, lined up by the atoms' potentials in each slab's middle, and followed to the interface along any field there.", "check_against_measurements": {"summary": "The valence offsets were compared with published measurements on 103 pairs, whatever face was measured, and the conduction offsets on 40, many of them derived from measured gaps. They were 0.91 and 0.93 eV off (root mean square). Half of the valence offsets were within 0.38 eV, but 19 missed by over 1 eV, and the worst by 3.9 eV. Sorted afterwards, those with a face that is said to be made neutral by a partly filled plane, or with a warning of a field, did no better than predicting no change, and those with a gap of over 6 eV were about 1.2 eV off. The work and the dipole are unchecked. About a fifth of the library was added after this comparison: most of its magnets, ordered alloys and semimetals, every crystal of over 24 atoms, and those with Pr, Nd or a noble gas.", "properties": {"valence offset": {"bar": "missed, with a mean error in a change of 0.92 eV, against a bar of 0.35 and 1.76 for predicting no change", "least_change_taken_as_resolved": "0.95 eV"}, "conduction offset": {"bar": "missed, with a mean error in a change of 0.70 eV, against a bar of 0.35 and 1.42 for predicting no change", "least_change_taken_as_resolved": "0.95 eV"}}}, "warnings": ["Nothing tests how far the two crystals would react in time, or whether this interface could be grown. Other faces, endings or oxygen contents can give very different values."], "caution": "Some of these results are doubtful; see the notes after them.", "substrate": {"formula": "CaSb2O6", "space_group": "P-31m", "lattice_lengths_A": [5.253, 5.253, 4.989], "face": "(10-12)", "cells_in_the_ending": 1, "outer_planes_before_relaxing": "SbO, O₂ at 0.7 Å, CaO at 1.0 Å, O at 1.4 Å (the cut goes through a plane of SbO₂, and leaves it partly filled, with SbO)", "on_the_relaxed_bare_face": "each element's outermost atom lies at a depth of 0.0 Å for O, 0.8 Å for Sb and 1.2 Å for Ca", "hse06_gap_eV": 4.8, "r2scan_rvv10_gap_without_spin_orbit_coupling_eV": 3.64, "spin_orbit_coupling_included": true, "bare_ionisation_energy_eV": 8.83, "bare_electron_affinity_eV": 4.03}, "film": {"formula": "CdSe", "space_group": "P6_3mc", "lattice_lengths_A": [4.328, 4.328, 7.049], "face": "(11-20)", "cells_in_the_ending": 1, "outer_planes_before_relaxing": "Cd₂Se₂, Cd₂Se₂ at 2.2 Å", "on_the_relaxed_bare_face": "each element's outermost atom lies at a depth of 0.0 Å for Se and 0.7 Å for Cd", "note": "The lattice lengths are the unstrained crystal's, and the bare levels the strained film's.", "hse06_gap_eV": 1.46, "r2scan_rvv10_gap_without_spin_orbit_coupling_eV": 1.08, "spin_orbit_coupling_included": true, "bare_ionisation_energy_eV": 6.16, "bare_electron_affinity_eV": 4.7}, "fit": "2 cells of CdSe(11-20) on 2 of CaSb₂O₆(10-12), with [1-10-1] along [10-1-1], in 109.0 Å² and 250 atoms; the film is strained by +4.8% and −1.6% in the plane and −1.3% along its normal", "values": {"valence_offset_eV": 2.83, "conduction_offset_eV": -0.52, "work_of_separation_J_per_m2": 0.83, "shortest_distance_across_A": 2.24, "interface_dipole_eV": 0.15, "alignment": "straddling (type I), with the lower conduction edge in CdSe and the higher valence edge in CdSe"}, "standard_errors": {}, "definitions": {"valence_offset_eV": "The film's valence edge less the substrate's.", "conduction_offset_eV": "The film's conduction edge less the substrate's.", "work_of_separation_J_per_m2": "The energy to part the interface into two relaxed slabs, with the film still strained.", "shortest_distance_across_A": "The shortest distance between an atom of the substrate and one of the film.", "interface_dipole_eV": "How far joining raises the film's levels against the substrate's, from where a common vacuum level puts them."}, "search": ["the learned potential PET-MAD, with D3's dispersion, relaxed 32 placings, and has a work of separation of 0.86 J/m² for this one", "CaSb₂O₆ ends, before relaxing and in one cell of its face, in SbO, O₂ at 0.7 Å, CaO at 1.0 Å, O at 1.4 Å (the cut goes through a plane of SbO₂, and leaves it partly filled, with SbO)", "CdSe ends, before relaxing and in one cell of its face, in Cd₂Se₂, Cd₂Se₂ at 2.2 Å"], "other_endings": [], "bonding": "shortest distance across 2.24 Å (Cd–O, the film's atom first); contacts within 1.17 times their covalent radii and 0.7 Å of both atoms' shortest: Cd–O 5.5 per nm² at 2.24–2.37 Å, Se–Sb 1.8 per nm² at 2.50–2.55 Å, Se–Ca 1.8 per nm² at 2.89–2.91 Å", "structure": {"cell_A": [[0.0, 10.377, 0.0], [-10.506, 0.0, 0.0], [0.0, 0.0, 56.0]], "symbols": "O Sb O O Ca O O Sb O O Sb O O Ca O O Sb O O Sb O O Ca O O Sb O O Sb O O Ca O O Sb O O Sb O O Ca O O Sb O O Sb O O Ca O O Sb O O Sb O O Ca O O Sb O O Sb O O Ca O O Sb O O Sb O O Ca O O Sb O O Sb O O Ca O O Sb O O Sb O O Ca O O Sb O O Sb O O Ca O O Sb O O Sb O O Ca O O Sb O O Sb O O Ca O O Sb O O Sb O O Ca O O Sb O O Sb O O Ca O O Sb O O Sb O O Ca O O Sb O O Sb O O Ca O O Sb O Cd Cd Se Se Cd Cd Se Se Cd Cd Se Se Cd Cd Se Se Cd Cd Se Se Cd Cd Se Se Cd Cd Se Se Cd Cd Se Se Cd Cd Se Se Cd Cd Se Se Cd Cd Se Se Cd Cd Se Se Cd Cd Se Se Cd Cd Se Se Cd Cd Se Se Cd Cd Se Se Cd Cd Se Se Cd Cd Se Se Cd Cd Se Se Cd Cd Se Se Cd Cd Se Se Cd Cd Se Se", "substrate_atoms": 162, "positions_from_the_learned_potential_A": [[-4.79, 4.65, 6.89], [-4.94, 2.86, 7.67], [-0.46, 1.28, 7.06], [-1.65, 6.51, 7.67], [-0.07, 9.67, 8.09], [-3.26, 2.41, 8.27], [-4.32, 7.49, 8.22], [-0.05, 5.73, 8.51], [-0.67, 3.85, 9.05], [-2.01, 9.0, 9.08], [-2.65, 7.09, 9.26], [-3.63, 5.38, 9.56], [-4.31, 0.02, 9.99], [-2.61, 3.29, 10.19], [-0.99, 6.44, 10.17], [-1.65, 1.06, 10.55], [-2.64, 9.73, 10.84], [-3.34, 7.88, 10.99], [-4.55, 2.53, 11.38], [-5.26, 0.68, 11.61], [-0.97, 9.32, 11.86], [-1.65, 4.02, 12.18], [-0.02, 7.16, 12.26], [-3.59, 0.02, 12.48], [-4.29, 5.05, 12.75], [-0.0, 3.34, 13.06], [-0.69, 1.48, 13.28], [-1.93, 6.52, 13.56], [-2.63, 4.67, 13.78], [-3.59, 2.95, 14.09], [-4.29, 7.99, 14.36], [-2.63, 0.81, 14.51], [-0.97, 4.01, 14.67], [-1.66, 9.04, 14.94], [-2.63, 7.33, 15.24], [-3.32, 5.47, 15.47], [-4.56, 0.13, 15.74], [-5.25, 8.66, 15.97], [-0.97, 6.94, 16.28], [-1.66, 1.6, 16.55], [-0.0, 4.8, 16.7], [-3.59, 7.99, 16.85], [-4.29, 2.66, 17.13], [-0.0, 0.94, 17.43], [-0.69, 9.46, 17.66], [-1.93, 4.12, 17.93], [-2.63, 2.27, 18.16], [-3.59, 0.55, 18.46], [-4.29, 5.59, 18.74], [-2.63, 8.79, 18.89], [-0.97, 1.61, 19.04], [-1.66, 6.64, 19.31], [-2.63, 4.93, 19.62], [-3.32, 3.07, 19.85], [-4.56, 8.11, 20.12], [-5.25, 6.26, 20.35], [-0.97, 4.54, 20.65], [-1.65, 9.59, 20.89], [-10.5, 2.43, 21.03], [-3.59, 5.62, 21.24], [-4.32, 0.27, 21.48], [-0.01, 8.91, 21.79], [-0.7, 7.07, 22.04], [-1.95, 1.73, 22.21], [-2.64, 10.25, 22.46], [-3.6, 8.55, 22.79], [-4.34, 3.2, 23.12], [-2.63, 6.49, 23.39], [-1.01, 9.55, 23.39], [-1.66, 4.28, 23.59], [-2.63, 2.56, 23.88], [-3.28, 0.69, 24.16], [-4.56, 5.75, 24.46], [-5.22, 3.88, 24.8], [-0.97, 2.12, 24.9], [-1.89, 7.17, 25.84], [-5.16, 0.02, 25.25], [-3.51, 3.18, 25.55], [-4.45, 8.3, 25.64], [-0.16, 6.53, 26.27], [-0.85, 4.54, 26.34], [-10.04, 4.65, 6.89], [-10.2, 2.86, 7.67], [-5.71, 1.28, 7.06], [-6.9, 6.51, 7.67], [-5.32, 9.67, 8.09], [-8.51, 2.41, 8.27], [-9.57, 7.49, 8.22], [-5.31, 5.73, 8.51], [-5.93, 3.85, 9.05], [-7.26, 9.0, 9.08], [-7.91, 7.09, 9.26], [-8.89, 5.38, 9.56], [-9.57, 0.02, 9.99], [-7.87, 3.29, 10.19], [-6.24, 6.44, 10.17], [-6.9, 1.06, 10.55], [-7.89, 9.73, 10.84], [-8.6, 7.88, 10.99], [-9.81, 2.53, 11.38], [-0.01, 0.68, 11.61], [-6.22, 9.32, 11.86], [-6.9, 4.02, 12.18], [-5.27, 7.16, 12.26], [-8.85, 0.02, 12.48], [-9.54, 5.05, 12.75], [-5.25, 3.34, 13.06], [-5.95, 1.48, 13.28], [-7.19, 6.52, 13.56], [-7.88, 4.67, 13.78], [-8.85, 2.95, 14.09], [-9.54, 7.99, 14.36], [-7.88, 0.81, 14.51], [-6.22, 4.01, 14.67], [-6.91, 9.04, 14.94], [-7.88, 7.33, 15.24], [-8.57, 5.47, 15.47], [-9.81, 0.13, 15.74], [-10.51, 8.66, 15.97], [-6.22, 6.94, 16.28], [-6.91, 1.6, 16.55], [-5.25, 4.8, 16.7], [-8.85, 7.99, 16.85], [-9.54, 2.66, 17.13], [-5.25, 0.94, 17.43], [-5.95, 9.46, 17.66], [-7.19, 4.12, 17.93], [-7.88, 2.27, 18.16], [-8.85, 0.55, 18.46], [-9.54, 5.59, 18.74], [-7.88, 8.79, 18.89], [-6.22, 1.61, 19.04], [-6.91, 6.64, 19.31], [-7.88, 4.93, 19.62], [-8.57, 3.07, 19.85], [-9.81, 8.11, 20.12], [-10.51, 6.26, 20.35], [-6.22, 4.54, 20.65], [-6.95, 9.59, 20.92], [-5.26, 2.42, 21.04], [-8.84, 5.61, 21.24], [-9.57, 0.28, 21.53], [-5.28, 8.92, 21.78], [-5.98, 7.08, 22.03], [-7.18, 1.75, 22.32], [-7.89, 10.27, 22.53], [-8.88, 8.57, 22.9], [-9.51, 3.25, 23.1], [-7.9, 6.44, 23.36], [-6.24, 9.59, 23.39], [-6.89, 4.29, 23.75], [-7.85, 2.58, 24.0], [-8.53, 0.7, 24.26], [-9.9, 5.8, 24.59], [-0.03, 3.89, 24.68], [-6.23, 2.16, 25.08], [-7.15, 7.2, 25.52], [-10.44, 10.28, 25.29], [-8.87, 3.24, 25.57], [-9.85, 8.29, 26.28], [-5.39, 6.67, 26.01], [-5.79, 4.73, 26.46], [-9.06, 3.21, 48.42], [-2.34, 1.77, 48.42], [-10.43, 1.15, 49.11], [-4.43, 0.43, 49.1], [-0.61, 5.8, 46.91], [-10.24, 10.1, 46.9], [-2.54, 3.86, 46.83], [-1.71, 8.22, 46.83], [-8.51, 3.19, 44.67], [-2.37, 2.32, 44.67], [-10.42, 1.29, 44.73], [-4.31, 0.45, 44.73], [-0.6, 5.81, 42.58], [-10.23, 10.13, 42.58], [-2.52, 3.92, 42.58], [-1.65, 8.25, 42.58], [-8.48, 3.22, 40.44], [-2.35, 2.35, 40.44], [-10.4, 1.32, 40.44], [-4.28, 0.46, 40.44], [-0.6, 5.81, 38.3], [-10.23, 10.13, 38.3], [-2.52, 3.92, 38.3], [-1.65, 8.25, 38.3], [-8.48, 3.22, 36.17], [-2.35, 2.35, 36.16], [-10.4, 1.32, 36.17], [-4.28, 0.46, 36.17], [-0.6, 5.81, 34.03], [-10.23, 10.13, 34.03], [-2.52, 3.92, 34.03], [-1.65, 8.25, 34.03], [-8.42, 3.22, 31.85], [-2.39, 2.36, 31.85], [-10.41, 1.43, 32.01], [-4.27, 0.47, 31.92], [-0.77, 5.86, 30.12], [-10.29, 10.2, 29.94], [-2.54, 3.98, 29.74], [-1.62, 8.3, 29.74], [-8.64, 3.19, 27.8], [-2.13, 2.76, 27.38], [-10.43, 1.31, 27.83], [-3.83, 0.62, 27.75], [-3.81, 8.4, 48.42], [-7.59, 6.96, 48.42], [-5.18, 6.33, 49.11], [-9.68, 5.62, 49.1], [-5.87, 0.61, 46.91], [-4.98, 4.91, 46.9], [-7.79, 9.05, 46.83], [-6.96, 3.03, 46.83], [-3.26, 8.38, 44.67], [-7.62, 7.51, 44.67], [-5.16, 6.48, 44.73], [-9.56, 5.64, 44.73], [-5.86, 0.62, 42.58], [-4.98, 4.94, 42.58], [-7.78, 9.1, 42.58], [-6.91, 3.06, 42.58], [-3.23, 8.4, 40.44], [-7.6, 7.54, 40.44], [-5.15, 6.51, 40.44], [-9.53, 5.65, 40.44], [-5.86, 0.62, 38.3], [-4.98, 4.94, 38.3], [-7.78, 9.1, 38.3], [-6.91, 3.06, 38.3], [-3.23, 8.4, 36.17], [-7.6, 7.54, 36.16], [-5.15, 6.51, 36.17], [-9.53, 5.65, 36.17], [-5.86, 0.62, 34.03], [-4.98, 4.94, 34.03], [-7.78, 9.1, 34.03], [-6.91, 3.06, 34.03], [-3.23, 8.41, 31.86], [-7.54, 7.64, 31.79], [-5.14, 6.52, 31.94], [-9.43, 5.68, 32.0], [-5.63, 0.6, 29.62], [-5.02, 4.89, 29.75], [-7.78, 9.33, 29.74], [-6.85, 3.01, 29.71], [-2.95, 8.52, 27.35], [-7.96, 8.03, 27.46], [-5.2, 7.17, 28.47], [-9.27, 5.78, 28.27]], "relaxed_positions_A": [[-4.79, 4.65, 6.89], [-4.94, 2.86, 7.67], [-0.46, 1.28, 7.06], [-1.65, 6.51, 7.67], [-0.07, 9.67, 8.09], [-3.26, 2.41, 8.27], [-4.32, 7.49, 8.22], [-0.05, 5.73, 8.51], [-0.67, 3.85, 9.05], [-2.01, 9.0, 9.08], [-2.65, 7.09, 9.26], [-3.63, 5.38, 9.56], [-4.31, 0.02, 9.99], [-2.61, 3.29, 10.19], [-0.99, 6.44, 10.17], [-1.65, 1.06, 10.55], [-2.64, 9.73, 10.84], [-3.34, 7.88, 10.99], [-4.55, 2.53, 11.38], [-5.26, 0.68, 11.61], [-0.97, 9.32, 11.86], [-1.65, 4.02, 12.18], [-0.02, 7.16, 12.26], [-3.59, 0.02, 12.48], [-4.29, 5.05, 12.75], [0.0, 3.34, 13.06], [-0.69, 1.48, 13.28], [-1.93, 6.52, 13.56], [-2.63, 4.67, 13.78], [-3.59, 2.95, 14.09], [-4.29, 7.99, 14.36], [-2.63, 0.81, 14.51], [-0.97, 4.01, 14.67], [-1.66, 9.04, 14.94], [-2.63, 7.33, 15.24], [-3.32, 5.47, 15.47], [-4.56, 0.13, 15.74], [-5.25, 8.66, 15.97], [-0.97, 6.94, 16.28], [-1.66, 1.6, 16.55], [0.0, 4.8, 16.7], [-3.59, 7.99, 16.85], [-4.29, 2.66, 17.13], [0.0, 0.94, 17.43], [-0.69, 9.46, 17.66], [-1.93, 4.12, 17.93], [-2.63, 2.27, 18.16], [-3.59, 0.55, 18.46], [-4.29, 5.59, 18.74], [-2.63, 8.79, 18.89], [-0.97, 1.61, 19.04], [-1.66, 6.64, 19.31], [-2.63, 4.93, 19.62], [-3.32, 3.07, 19.85], [-4.56, 8.11, 20.12], [-5.25, 6.26, 20.35], [-0.97, 4.54, 20.65], [-1.65, 9.58, 20.88], [-10.5, 2.43, 21.06], [-3.59, 5.61, 21.23], [-4.33, 0.26, 21.46], [-0.01, 8.91, 21.78], [-0.7, 7.07, 22.03], [-1.96, 1.73, 22.2], [-2.65, 10.25, 22.45], [-3.6, 8.55, 22.78], [-4.33, 3.19, 23.1], [-2.61, 6.51, 23.45], [-1.02, 9.55, 23.38], [-1.66, 4.27, 23.58], [-2.63, 2.56, 23.88], [-3.28, 0.68, 24.15], [-4.56, 5.73, 24.44], [-5.23, 3.87, 24.78], [-0.97, 2.11, 24.87], [-1.88, 7.15, 25.81], [-5.16, -0.0, 25.25], [-3.52, 3.16, 25.54], [-4.44, 8.28, 25.62], [-0.16, 6.52, 26.24], [-0.84, 4.53, 26.33], [-10.04, 4.65, 6.89], [-10.2, 2.86, 7.67], [-5.71, 1.28, 7.06], [-6.9, 6.51, 7.67], [-5.32, 9.67, 8.09], [-8.51, 2.41, 8.27], [-9.57, 7.49, 8.22], [-5.31, 5.73, 8.51], [-5.93, 3.85, 9.05], [-7.26, 9.0, 9.08], [-7.91, 7.09, 9.26], [-8.89, 5.38, 9.56], [-9.57, 0.02, 9.99], [-7.87, 3.29, 10.19], [-6.24, 6.44, 10.17], [-6.9, 1.06, 10.55], [-7.89, 9.73, 10.84], [-8.6, 7.88, 10.99], [-9.81, 2.53, 11.38], [-0.01, 0.68, 11.61], [-6.22, 9.32, 11.86], [-6.9, 4.02, 12.18], [-5.27, 7.16, 12.26], [-8.85, 0.02, 12.48], [-9.54, 5.05, 12.75], [-5.25, 3.34, 13.06], [-5.95, 1.48, 13.28], [-7.19, 6.52, 13.56], [-7.88, 4.67, 13.78], [-8.85, 2.95, 14.09], [-9.54, 7.99, 14.36], [-7.88, 0.81, 14.51], [-6.22, 4.01, 14.67], [-6.91, 9.04, 14.94], [-7.88, 7.33, 15.24], [-8.57, 5.47, 15.47], [-9.81, 0.13, 15.74], [-10.51, 8.66, 15.97], [-6.22, 6.94, 16.28], [-6.91, 1.6, 16.55], [-5.25, 4.8, 16.7], [-8.85, 7.99, 16.85], [-9.54, 2.66, 17.13], [-5.25, 0.94, 17.43], [-5.95, 9.46, 17.66], [-7.19, 4.12, 17.93], [-7.88, 2.27, 18.16], [-8.85, 0.55, 18.46], [-9.54, 5.59, 18.74], [-7.88, 8.79, 18.89], [-6.22, 1.61, 19.04], [-6.91, 6.64, 19.31], [-7.88, 4.93, 19.62], [-8.57, 3.07, 19.85], [-9.81, 8.11, 20.12], [-10.51, 6.26, 20.35], [-6.22, 4.54, 20.65], [-6.95, 9.59, 20.91], [-5.26, 2.42, 21.06], [-8.84, 5.61, 21.23], [-9.57, 0.27, 21.51], [-5.28, 8.91, 21.78], [-5.98, 7.08, 22.02], [-7.2, 1.74, 22.29], [-7.9, 10.27, 22.51], [-8.89, 8.57, 22.88], [-9.52, 3.24, 23.09], [-7.9, 6.44, 23.38], [-6.25, 9.58, 23.38], [-6.89, 4.27, 23.71], [-7.85, 2.57, 23.98], [-8.53, 0.69, 24.23], [-9.9, 5.78, 24.56], [-0.04, 3.88, 24.67], [-6.22, 2.14, 25.04], [-7.14, 7.21, 25.5], [-10.44, 10.27, 25.28], [-8.86, 3.23, 25.55], [-9.84, 8.28, 26.22], [-5.39, 6.66, 26.0], [-5.83, 4.71, 26.42], [-9.02, 3.23, 48.43], [-2.3, 1.78, 48.42], [-10.4, 1.16, 49.11], [-4.39, 0.45, 49.11], [-0.58, 5.81, 46.92], [-10.2, 10.12, 46.91], [-2.5, 3.88, 46.84], [-1.67, 8.24, 46.84], [-8.47, 3.21, 44.68], [-2.33, 2.33, 44.68], [-10.38, 1.31, 44.74], [-4.27, 0.46, 44.73], [-0.57, 5.83, 42.58], [-10.19, 10.15, 42.58], [-2.49, 3.93, 42.58], [-1.62, 8.26, 42.58], [-8.45, 3.23, 40.45], [-2.31, 2.36, 40.45], [-10.36, 1.34, 40.45], [-4.24, 0.48, 40.45], [-0.57, 5.83, 38.31], [-10.19, 10.15, 38.31], [-2.49, 3.93, 38.31], [-1.62, 8.26, 38.31], [-8.45, 3.23, 36.17], [-2.31, 2.36, 36.17], [-10.36, 1.34, 36.17], [-4.24, 0.48, 36.17], [-0.57, 5.83, 34.04], [-10.19, 10.15, 34.03], [-2.49, 3.93, 34.04], [-1.62, 8.26, 34.04], [-8.4, 3.21, 31.88], [-2.36, 2.37, 31.87], [-10.39, 1.44, 32.0], [-4.23, 0.48, 31.92], [-0.72, 5.87, 30.14], [-10.26, 10.21, 29.93], [-2.51, 3.99, 29.76], [-1.58, 8.3, 29.72], [-8.58, 3.2, 27.79], [-2.13, 2.74, 27.42], [-10.39, 1.32, 27.81], [-3.83, 0.62, 27.74], [-3.77, 8.42, 48.43], [-7.55, 6.97, 48.42], [-5.14, 6.35, 49.11], [-9.64, 5.64, 49.11], [-5.83, 0.62, 46.92], [-4.95, 4.93, 46.91], [-7.75, 9.07, 46.84], [-6.92, 3.05, 46.84], [-3.22, 8.4, 44.68], [-7.58, 7.52, 44.68], [-5.13, 6.49, 44.74], [-9.52, 5.65, 44.73], [-5.82, 0.64, 42.58], [-4.94, 4.96, 42.58], [-7.74, 9.12, 42.58], [-6.87, 3.07, 42.58], [-3.19, 8.42, 40.45], [-7.57, 7.55, 40.45], [-5.11, 6.53, 40.45], [-9.5, 5.67, 40.45], [-5.82, 0.64, 38.31], [-4.94, 4.96, 38.31], [-7.74, 9.12, 38.31], [-6.87, 3.07, 38.31], [-3.19, 8.42, 36.17], [-7.57, 7.55, 36.17], [-5.11, 6.53, 36.17], [-9.5, 5.67, 36.17], [-5.82, 0.64, 34.04], [-4.94, 4.96, 34.03], [-7.74, 9.12, 34.04], [-6.87, 3.07, 34.04], [-3.17, 8.42, 31.86], [-7.52, 7.65, 31.81], [-5.11, 6.55, 31.95], [-9.38, 5.69, 32.0], [-5.6, 0.61, 29.65], [-4.99, 4.88, 29.83], [-7.75, 9.33, 29.72], [-6.83, 3.01, 29.72], [-2.96, 8.5, 27.36], [-7.97, 8.05, 27.44], [-5.15, 7.11, 28.45], [-9.25, 5.78, 28.24]], "largest_force_eV_per_A": 0.061}, "notes_on_the_results": {"warnings": ["CaSb₂O₆'s bare levels, and so the dipole, are those of its partly filled plane, and may be far from a real surface's. So may the line-up, where the crystals hardly bond."]}, "run_times": ["structure search with the learned potential PET-MAD and D3 (250 atoms): 690 s on 16 vCPUs (Intel Xeon).", "r²SCAN+rVV10 potentials and edges of a bulk crystal in our DFT code, 2 runs (4 to 9 atoms): 4 to 6 s each on 16 vCPUs (AMD EPYC).", "HSE06 band edges of a bulk crystal in our DFT code, 2 runs (4 to 9 atoms): 10 to 26 s each on 16 vCPUs (AMD EPYC, Intel Xeon).", "r²SCAN+rVV10 relaxation of a slab in our DFT code, 3 runs (88 to 250 atoms): 108 to 1,811 s each on 16 vCPUs (AMD EPYC).", "r²SCAN+rVV10 single point of a slab in our DFT code, 3 runs (88 to 250 atoms): 67 to 482 s each on 16 vCPUs (AMD EPYC, Intel Xeon)."]}